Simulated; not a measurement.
{"material": "P-6m2 WC(10-10) on F-43m BeSe(110)", "family": "metals on semiconductors and insulators", "design": {"substrate": "BeSe", "film": "WC", "fit": 1}, "method": "One abrupt interface between two stoichiometric slabs in vacuum, at 0 K, with the film strained to the substrate. Indices are on the axes of each space group's standard setting. Each crystal was relaxed beforehand in r²SCAN+rVV10 in VASP. The learned potential PET-MAD ranked its faces and endings, and with D3 chose the arrangement, and but for magnetic metals and some other magnets set the film's thinning and inner displacements and each slab's far face, which DFT holds as they are. r²SCAN+rVV10 in our DFT code (PAW, 480 eV, dipole correction) relaxed up to 6 Å on each side of the interface, and the same atoms of each slab alone, for up to three pairs of endings. The values are those of the pair with the highest work of separation less the cost of its two cuts, which is the potential's less what the bare slabs gain in DFT. Band edges are those of the unstrained bulk crystals in HSE06, plus any spin–orbit shift from r²SCAN in VASP, lined up by the atoms' potentials in each slab's middle, and followed to the interface along any field there.", "check_against_measurements": {"summary": "The barriers were compared with published measurements on 249 pairs, whatever face was measured and with a pair's two barriers related by its measured gap, and were 0.45 eV off for electrons and 0.53 for holes (root mean square), with the largest misses on wide gaps. Their differences between two substrates under one metal beat predicting none, though for electrons only narrowly without the gaps of over 5 eV, but those between two metals on one substrate didn't: they were 0.44 eV off against 0.38, though 70% of those measured at 0.2 eV or more had the right sign. The works were compared with those of 62 pairs, mostly from liquid drops on ceramics or glass and then raised by 28% (the median by which the solid metals' calculated surface energies exceed their liquids' measured surface tensions), and were 0.76 J/m² too high on average, most of all on nitrides, SiC and diamond, and their differences were worse than predicting none (1.04 against 0.54 J/m²). The dipole is unchecked. Where two metals' barriers were calculated to differ by 0.65 eV or more, the measured difference was typically a third of that, so a ranking of metals is the calculation's, and may not hold in real contacts. The 25 electron barriers that were calculated at 0.6 eV or less, with 1.5 eV or more for holes, were 0.5 eV too low on average. About a fifth of the library was added after this comparison: most of its magnets, ordered alloys and semimetals, every crystal of over 24 atoms, and those with Pr, Nd or a noble gas. Eleven electron barriers with those metals, seven of them Cr's, were then 0.77 eV off, or 0.43 without Cr on BN, which was 2.2 eV too low. Three more were stopped unfinished.", "properties": {"electron barrier": {"bar": "missed, with an error in a change of substrate of 0.63 eV, against a bar of 0.40 and 1.31 for predicting no change", "least_change_taken_as_resolved": "0.65 eV"}, "hole barrier": {"bar": "missed, with an error in a change of substrate of 0.80 eV, against a bar of 0.40 and 1.71 for predicting no change", "least_change_taken_as_resolved": "0.8 eV"}}, "failed": {"a barrier's change between two metals on one substrate": "an error of 0.44 eV, against a bar of 0.40 and 0.38 for predicting no change", "work of separation": "an error in a change of 1.04 J/m², against a bar of 0.45 and 0.54 for predicting no change"}}, "known_limit": "Against measurements of liquid metals on crystals with a gap, this method's works of separation did worse than predicting no change. They are those of ideal, clean faces, and can be many times the measured ones, above all on diamond, SiC and nitrides. Our DFT code often warns that a k-mesh, which is shifted off Γ, lacks the crystal's symmetry. For 107 bulk crystals with that warning, the HSE06 gaps were within 0.1 eV of VASP's. Its effect on the slabs is untested.", "warnings": ["Nothing tests how far the two crystals would react in time, or whether this interface could be grown. Other faces, endings or oxygen contents can give very different values."], "substrate": {"formula": "BeSe", "space_group": "F-43m", "lattice_lengths_A": [5.156, 5.156, 5.156], "face": "(110)", "cells_in_the_ending": 1, "outer_planes_before_relaxing": "BeSe, BeSe at 1.8 Å", "on_the_relaxed_bare_face": "each element's outermost atom lies at a depth of 0.0 Å for Se and 0.5 Å for Be", "hse06_gap_eV": 3.34, "r2scan_rvv10_gap_without_spin_orbit_coupling_eV": 3.06, "spin_orbit_coupling_included": true, "bare_ionisation_energy_eV": 6.39, "bare_electron_affinity_eV": 3.05}, "film": {"formula": "WC", "space_group": "P-6m2", "lattice_lengths_A": [2.905, 2.905, 2.833], "face": "(10-10)", "cells_in_the_ending": 1, "outer_planes_before_relaxing": "C, W at 0.8 Å, C at 2.5 Å", "on_the_relaxed_bare_face": "each element's outermost atom lies at a depth of 0.0 Å for C and 0.6 Å for W", "note": "The lattice lengths are the unstrained crystal's, and the bare levels the strained film's.", "bare_work_function_eV": 5.42}, "fit": "9 cells of WC(10-10) on 4 of BeSe(110), with [1-21-9] along [1-1-1], in 75.2 Å² and 170 atoms; the film is strained by +2.5% and −0.9% in the plane and −0.4% along its normal", "values": {"electron_barrier_eV": 1.03, "hole_barrier_eV": 2.31, "work_of_separation_J_per_m2": 1.14, "shortest_distance_across_A": 1.73, "interface_dipole_eV": 1.34}, "standard_errors": {}, "definitions": {"electron_barrier_eV": "The substrate's conduction edge less the Fermi level.", "hole_barrier_eV": "The Fermi level less the substrate's valence edge.", "work_of_separation_J_per_m2": "The energy to part the interface into two relaxed slabs, with the film still strained.", "shortest_distance_across_A": "The shortest distance between an atom of the substrate and one of the film.", "interface_dipole_eV": "How far joining raises the film's levels against the substrate's, from where a common vacuum level puts them."}, "search": ["the learned potential PET-MAD, with D3's dispersion, relaxed 32 placings, and has a work of separation of 0.87 J/m² for this one", "BeSe ends, before relaxing and in one cell of its face, in BeSe, BeSe at 1.8 Å", "WC ends, before relaxing and in one cell of its face, in C, W at 0.8 Å, C at 2.5 Å"], "other_endings": [], "bonding": "shortest distance across 1.73 Å (C–Be, the film's atom first); contacts within 1.17 times their covalent radii and 0.7 Å of both atoms' shortest: C–Be 5.3 per nm² at 1.73–1.80 Å, C–Se 5.3 per nm² at 2.00–2.04 Å", "structure": {"cell_A": [[7.291, 5.156, 0.0], [-7.291, 5.156, 0.0], [0.0, 0.0, 43.2]], "symbols": "Be Se Be Se Be Se Be Se Be Se Be Se Be Se Be Se Be Se Be Se Be Se Be Se Be Se Be Se Be Se Be Se Be Se Be Se Be Se Be Se Be Se Be Se Be Se Be Se Be Se Be Se Be Se Be Se Be Se Be Se Be Se Be Se Be Se Be Se Be Se Be Se Be Se Be Se Be Se Be Se W C W C W C W C W C W C W C W C W C W C W C W C W C W C W C W C W C W C W C W C W C W C W C W C W C W C W C W C W C W C W C W C W C W C W C W C W C W C W C W C W C W C W C W C W C", "substrate_atoms": 80, "positions_from_the_learned_potential_A": [[-1.82, 7.36, 7.7], [-3.64, 6.36, 7.15], [-3.64, 5.17, 9.03], [5.47, 3.87, 9.09], [-1.82, 7.73, 10.92], [-3.64, 6.44, 10.9], [-3.65, 5.16, 12.72], [5.47, 3.87, 12.72], [-1.82, 7.73, 14.54], [-3.65, 6.44, 14.54], [-3.65, 5.16, 16.36], [5.47, 3.87, 16.36], [-1.82, 7.73, 18.18], [-3.65, 6.44, 18.18], [-3.66, 5.16, 20.0], [-1.81, 9.03, 20.0], [-1.75, 7.69, 21.76], [-3.58, 6.47, 21.84], [-3.49, 5.69, 23.94], [5.62, 4.08, 23.39], [1.82, 2.21, 7.7], [0.0, 1.21, 7.15], [0.0, 0.01, 9.03], [1.82, 3.87, 9.09], [1.82, 2.57, 10.92], [0.0, 1.28, 10.9], [0.0, 0.0, 12.72], [1.82, 3.87, 12.72], [1.82, 2.58, 14.54], [0.0, 1.29, 14.54], [0.0, 0.0, 16.36], [1.82, 3.87, 16.36], [1.82, 2.58, 18.18], [0.0, 1.29, 18.18], [0.0, 10.31, 19.97], [1.83, 3.89, 19.97], [1.87, 2.51, 21.66], [0.0, 1.39, 21.7], [0.07, 0.44, 23.65], [1.85, 3.85, 23.4], [1.82, 7.36, 7.7], [0.0, 6.36, 7.15], [0.0, 5.17, 9.03], [-5.47, 3.87, 9.09], [1.82, 7.73, 10.92], [0.0, 6.44, 10.9], [0.0, 5.16, 12.72], [-5.47, 3.87, 12.72], [1.82, 7.73, 14.54], [0.0, 6.44, 14.54], [0.0, 5.16, 16.36], [-5.47, 3.87, 16.36], [1.82, 7.73, 18.18], [0.0, 6.44, 18.18], [0.01, 5.18, 20.01], [1.81, 9.02, 20.04], [1.81, 7.68, 21.84], [0.0, 6.39, 21.92], [-0.11, 4.94, 23.7], [-5.51, 4.14, 23.51], [-1.82, 2.21, 7.7], [3.65, 6.36, 7.15], [3.65, 5.17, 9.03], [-1.82, 3.87, 9.09], [-1.82, 2.57, 10.92], [3.65, 6.44, 10.9], [3.65, 5.16, 12.72], [-1.82, 3.87, 12.72], [-1.82, 2.58, 14.54], [3.65, 6.44, 14.54], [3.65, 5.16, 16.36], [-1.82, 3.87, 16.36], [-1.82, 2.58, 18.18], [3.65, 6.44, 18.18], [3.64, 5.15, 19.97], [-1.83, 3.91, 19.97], [-1.9, 2.49, 21.62], [3.6, 6.43, 21.79], [3.66, 5.22, 23.66], [-2.0, 3.69, 23.46], [3.19, 7.6, 36.05], [3.59, 5.59, 35.35], [4.41, 6.74, 33.64], [2.38, 6.45, 32.79], [3.19, 7.59, 31.12], [3.6, 5.59, 30.29], [4.42, 6.74, 28.61], [2.4, 6.44, 27.82], [3.2, 7.55, 26.1], [3.62, 5.59, 25.35], [5.62, 5.88, 36.05], [-1.27, 9.03, 35.35], [6.84, 5.02, 33.64], [4.81, 4.73, 32.79], [5.62, 5.87, 31.12], [-1.26, 9.02, 30.29], [6.84, 5.02, 28.6], [4.82, 4.73, 27.77], [5.64, 5.89, 26.08], [-1.28, 9.0, 25.33], [0.76, 9.31, 36.05], [1.16, 7.31, 35.35], [1.98, 8.45, 33.64], [-0.05, 8.16, 32.79], [0.76, 9.31, 31.12], [1.17, 7.3, 30.29], [1.98, 8.46, 28.6], [-0.05, 8.17, 27.78], [0.77, 9.3, 26.06], [1.18, 7.28, 25.59], [1.57, 5.3, 36.05], [1.97, 3.3, 35.35], [2.79, 4.44, 33.64], [0.76, 4.15, 32.79], [1.57, 5.3, 31.12], [1.98, 3.29, 30.29], [2.8, 4.44, 28.62], [0.77, 4.15, 27.81], [1.59, 5.33, 26.15], [1.98, 3.31, 25.32], [4.0, 3.59, 36.05], [-2.89, 6.73, 35.35], [-2.07, 7.88, 33.64], [3.19, 2.44, 32.79], [4.0, 3.58, 31.12], [-2.88, 6.73, 30.29], [-2.07, 7.88, 28.61], [3.19, 2.43, 27.76], [4.01, 3.57, 26.1], [-2.91, 6.69, 25.3], [-0.86, 7.02, 36.05], [-0.46, 5.02, 35.35], [0.36, 6.16, 33.64], [-1.67, 5.87, 32.79], [-0.86, 7.02, 31.12], [-0.45, 5.01, 30.29], [0.36, 6.16, 28.62], [-1.67, 5.87, 27.79], [-0.84, 6.99, 26.09], [-0.39, 5.04, 25.42], [-0.05, 3.01, 36.05], [0.35, 1.01, 35.35], [1.17, 2.15, 33.64], [-0.86, 1.86, 32.79], [-0.05, 3.01, 31.12], [0.36, 1.0, 30.29], [1.17, 2.15, 28.61], [-0.86, 1.86, 27.76], [-0.03, 3.02, 26.11], [0.33, 1.03, 25.27], [-4.91, 6.45, 36.05], [-4.51, 4.44, 35.35], [-3.69, 5.59, 33.64], [-5.72, 5.3, 32.79], [-4.91, 6.45, 31.12], [-4.5, 4.44, 30.29], [-3.69, 5.59, 28.6], [-5.73, 5.3, 27.76], [-4.92, 6.45, 26.07], [-4.53, 4.43, 25.27], [-2.48, 4.73, 36.05], [-2.08, 2.72, 35.35], [-1.26, 3.87, 33.64], [-3.29, 3.58, 32.79], [-2.48, 4.73, 31.12], [-2.07, 2.72, 30.29], [-1.26, 3.87, 28.62], [-3.29, 3.58, 27.77], [-2.46, 4.74, 26.1], [-2.05, 2.79, 25.29]], "relaxed_positions_A": [[-1.82, 7.36, 7.7], [-3.64, 6.36, 7.15], [-3.64, 5.17, 9.03], [5.47, 3.87, 9.09], [-1.82, 7.73, 10.92], [-3.64, 6.44, 10.9], [-3.65, 5.16, 12.72], [5.47, 3.87, 12.72], [-1.82, 7.73, 14.54], [-3.65, 6.44, 14.54], [-3.65, 5.16, 16.36], [5.47, 3.87, 16.36], [-1.82, 7.73, 18.18], [-3.65, 6.44, 18.18], [-3.64, 5.17, 20.04], [-1.8, 9.03, 20.0], [-1.75, 7.72, 21.8], [-3.55, 6.49, 21.85], [-3.54, 5.63, 23.99], [5.6, 4.11, 23.47], [1.82, 2.21, 7.7], [0.0, 1.21, 7.15], [0.0, 0.01, 9.03], [1.82, 3.87, 9.09], [1.82, 2.57, 10.92], [0.0, 1.28, 10.9], [0.0, 0.0, 12.72], [1.82, 3.87, 12.72], [1.82, 2.58, 14.54], [0.0, 1.29, 14.54], [0.0, 0.0, 16.36], [1.82, 3.87, 16.36], [1.82, 2.58, 18.18], [0.0, 1.29, 18.18], [0.02, 10.3, 19.98], [1.83, 3.88, 19.98], [1.89, 2.52, 21.72], [0.02, 1.37, 21.7], [0.12, 0.44, 23.68], [1.82, 3.86, 23.48], [1.82, 7.36, 7.7], [0.0, 6.36, 7.15], [0.0, 5.17, 9.03], [-5.47, 3.87, 9.09], [1.82, 7.73, 10.92], [0.0, 6.44, 10.9], [0.0, 5.16, 12.72], [-5.47, 3.87, 12.72], [1.82, 7.73, 14.54], [0.0, 6.44, 14.54], [0.0, 5.16, 16.36], [-5.47, 3.87, 16.36], [1.82, 7.73, 18.18], [0.0, 6.44, 18.18], [0.0, 5.18, 20.04], [1.83, 9.01, 20.04], [1.83, 7.68, 21.88], [-0.0, 6.4, 21.94], [-0.18, 4.93, 23.73], [-5.46, 4.2, 23.47], [-1.82, 2.21, 7.7], [3.65, 6.36, 7.15], [3.65, 5.17, 9.03], [-1.82, 3.87, 9.09], [-1.82, 2.57, 10.92], [3.65, 6.44, 10.9], [3.65, 5.16, 12.72], [-1.82, 3.87, 12.72], [-1.82, 2.58, 14.54], [3.65, 6.44, 14.54], [3.65, 5.16, 16.36], [-1.82, 3.87, 16.36], [-1.82, 2.58, 18.18], [3.65, 6.44, 18.18], [3.64, 5.13, 19.98], [-1.83, 3.89, 19.98], [-1.88, 2.47, 21.65], [3.6, 6.4, 21.79], [3.65, 5.23, 23.69], [-2.0, 3.64, 23.48], [3.17, 7.6, 36.04], [3.57, 5.59, 35.33], [4.38, 6.74, 33.63], [2.36, 6.45, 32.78], [3.17, 7.59, 31.1], [3.58, 5.59, 30.28], [4.39, 6.74, 28.6], [2.37, 6.45, 27.81], [3.14, 7.57, 26.11], [3.6, 5.59, 25.4], [5.6, 5.88, 36.04], [-1.29, 9.03, 35.33], [6.81, 5.02, 33.63], [4.79, 4.73, 32.78], [5.6, 5.88, 31.1], [-1.28, 9.02, 30.28], [6.82, 5.02, 28.59], [4.8, 4.73, 27.77], [5.6, 5.89, 26.09], [-1.31, 8.98, 25.41], [0.74, 9.32, 36.04], [1.14, 7.31, 35.33], [1.95, 8.45, 33.63], [-0.07, 8.17, 32.78], [0.74, 9.31, 31.1], [1.15, 7.31, 30.28], [1.95, 8.46, 28.6], [-0.08, 8.17, 27.78], [0.74, 9.29, 26.09], [1.16, 7.27, 25.51], [1.55, 5.31, 36.04], [1.95, 3.3, 35.33], [2.76, 4.44, 33.63], [0.74, 4.16, 32.78], [1.55, 5.3, 31.1], [1.96, 3.3, 30.28], [2.77, 4.43, 28.61], [0.74, 4.15, 27.8], [1.56, 5.34, 26.18], [1.95, 3.32, 25.4], [3.98, 3.59, 36.04], [-2.91, 6.74, 35.33], [-2.1, 7.88, 33.63], [3.17, 2.44, 32.78], [3.98, 3.58, 31.1], [-2.9, 6.73, 30.28], [-2.1, 7.88, 28.6], [3.16, 2.44, 27.77], [3.98, 3.57, 26.12], [-2.96, 6.68, 25.33], [-0.88, 7.02, 36.04], [-0.48, 5.02, 35.33], [0.33, 6.16, 33.63], [-1.69, 5.87, 32.78], [-0.88, 7.02, 31.1], [-0.47, 5.01, 30.28], [0.33, 6.16, 28.61], [-1.69, 5.88, 27.79], [-0.86, 6.99, 26.12], [-0.43, 5.04, 25.44], [-0.07, 3.01, 36.04], [0.33, 1.01, 35.33], [1.14, 2.15, 33.63], [-0.88, 1.86, 32.78], [-0.07, 3.01, 31.1], [0.34, 1.0, 30.28], [1.14, 2.15, 28.6], [-0.89, 1.86, 27.76], [-0.07, 3.03, 26.12], [0.3, 1.03, 25.31], [-4.93, 6.45, 36.04], [-4.53, 4.44, 35.33], [-3.72, 5.59, 33.63], [-5.74, 5.3, 32.78], [-4.93, 6.45, 31.1], [-4.52, 4.44, 30.28], [-3.72, 5.59, 28.6], [-5.74, 5.3, 27.75], [-4.95, 6.45, 26.09], [-4.56, 4.42, 25.29], [-2.5, 4.73, 36.04], [-2.1, 2.73, 35.33], [-1.29, 3.87, 33.63], [-3.31, 3.58, 32.78], [-2.5, 4.73, 31.1], [-2.09, 2.72, 30.28], [-1.29, 3.87, 28.6], [-3.32, 3.59, 27.76], [-2.49, 4.75, 26.13], [-2.09, 2.79, 25.32]], "largest_force_eV_per_A": 0.053}, "run_times": ["structure search with the learned potential PET-MAD and D3 (170 atoms): 177 s on 16 vCPUs (Intel Xeon).", "r²SCAN+rVV10 potentials and edges of a bulk crystal in our DFT code (2 atoms): 5 s on 16 vCPUs (Intel Xeon).", "HSE06 band edges of a bulk crystal in our DFT code (2 atoms): 9 s on 16 vCPUs (AMD EPYC).", "r²SCAN+rVV10 relaxation of a slab in our DFT code, 3 runs (80 to 170 atoms): 51 to 420 s each on 16 vCPUs (AMD EPYC, Intel Xeon).", "r²SCAN+rVV10 single point of a slab in our DFT code, 3 runs (80 to 170 atoms): 138 to 291 s each on 16 vCPUs (AMD EPYC, Intel Xeon)."]}